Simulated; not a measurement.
{"property": "nucleation of a metal on a surface: a small cluster, flat against heaped", "metal": "Au", "atoms": 4, "substrate": "Al(111)", "series": ["Au clusters on Al(111), by the number of atoms", "Clusters of 4 atoms on Al(111), by the metal", "Clusters of 4 Au atoms, by the substrate"], "slab": "The slab was cut from the bulk crystal, and its lowest 32 atoms are held. Its cell has 64 atoms.", "method": "Plane-wave PAW DFT, with a dipole correction, a 3×3 k-mesh and 0.15 eV of Gaussian smearing, from which the energies are extrapolated to none. r²SCAN+rVV10 (cutoff 450 eV) chose the structures. RPBE (420 eV) and PBEsol (420 eV) relaxed those again wherever they give a value, with no wider search. Each of these has its own lattice constant. In the DFT code each final energy had a search for lower electronic states with collinear spins, which doesn't try every magnetic order. There is no spin–orbit, zero-point or thermal term, and no vibrations were calculated. The free atom is in each method's lowest state, which needn't be the real atom's.", "search": "The learned potentials PET-MAD-S v1.6.0 and PET-OMat-S v1.0.0 (with D3) relaxed 220 random, grown and altered starts, and any that split or came within 4.3 Å of its periodic image was dropped. r²SCAN+rVV10 at 450 eV on a 2×2 k-mesh shifted off Γ began to relax 18 of their low structures, and went on with 8, of which 4 had the full settings. A potential also chose some of the relaxations' steps, but every structure here ends on DFT's own forces (at most 0.06 eV/Å, or 0.08 in the other relaxed methods).", "definitions": "A cluster is heaped if an atom sits on top of others, or stands over 1.2 Å above one and clearly further from the slab, so an upright one counts. Any other is called flat, and can be tilted, puckered or even three-dimensional. Either may be a saddle. One under which a bond of the slab has parted counts apart, as reacted. Reactions, alloying and defects weren't searched for. But for their difference, the energies are of the lower of flat and heaped, and a positive binding is a gain.", "known_errors": "This method missed our own marks against measurements. In r²SCAN+rVV10, dimers' binding on metals had a median error of 47% (0.09 eV; always guessing the measured median gives 34%), too strong in 6 of 14, with the right sign in 10 of 11 changes over 0.1 eV. Lone atoms' binding, nearly all on metals, had a median error of 26% (0.53 eV; always guessing the measured median gives 15%), too strong in 21 of 26, with the right sign in 48 of 62 changes over 0.1 eV. Whether the flat cluster of six is the lower gave the observed wetting in 50 of 59 pairs, and wrongly said 'wets' in 9 and 'does not wet' in 0, while guessing that metals alone are wetted gets 50. No nitride, silica or passivated face was among these. A search of twice the effort from another seed, on 25 random pairs of this sort, ended over 0.1 eV lower for 8 of 129 structures and as much higher for 1 (by at most 1.2 eV, or 11% of that one's binding against free atoms). It found 6 forms that the first hadn't, and missed 3. With a denser mesh (and a metal one layer thicker) or a wider sheet, the binding per atom of 12 clusters of four against free atoms moved by at most 0.09 eV (2%). Heaped less flat moved by at most 0.11 eV (10% of its mean size), but for one case whose new search missed the lowest heap, by 2.0 eV.", "doubts": ["Some of these results are doubtful; see the notes after them."], "energies_eV": {"heaped less flat, for the whole cluster (positive if flat is lower)": {"r²SCAN+rVV10": 0.72, "RPBE": 0.55, "PBEsol": 0.83}, "binding per atom, against lone adatoms": {"r²SCAN+rVV10": 0.15, "RPBE": 0.01, "PBEsol": 0.15}, "binding of the last atom, against a lone adatom": {"r²SCAN+rVV10": 0.19, "RPBE": -0.03, "PBEsol": 0.17}, "energy per atom over the bulk metal": {"r²SCAN+rVV10": -0.03, "RPBE": -0.43, "PBEsol": -0.19}, "binding per atom, against free atoms": {"r²SCAN+rVV10": 3.85, "RPBE": 2.89, "PBEsol": 3.92}, "binding against two clusters, of 2 and 2 atoms": {"r²SCAN+rVV10": 0.21, "RPBE": -0.08, "PBEsol": 0.2}}, "agreement_on_the_sign": {"heaped less flat, for the whole cluster (positive if flat is lower)": "all 3 methods agree", "binding per atom, against lone adatoms": "too close to tell, as a value is within 0.04 eV of zero"}, "structures_in_r²SCAN+rVV10": {"surface_cell_ang": [[11.28, 0.0], [5.64, 9.77]], "flat": {"shape": "planar", "raised_atoms": 0, "distances_between_neighbours_ang": [2.87, 2.87, 2.88, 2.88, 2.93], "each_atom's_nearest_in_the_slab_ang": ["Al 2.50, Al 2.56, Al 2.62", "Al 2.50, Al 2.50, Al 2.58", "Al 2.50, Al 2.56, Al 2.62", "Al 2.49, Al 2.55, Al 2.55"], "heights_over_the_clean_slab's_highest_atom_but_H_ang": [1.9, 1.86, 1.9, 1.87], "largest_move_of_a_slab_atom_but_H_ang": 0.15, "atoms'_Hirshfeld_moments_muB": [0.0, 0.0, 0.0, 0.0], "moment_of_the_cell_muB": 0.0, "work_function_eV": 4.44, "binding_within_the_cluster_lifted_off_and_frozen_eV": 5.98, "binding_of_that_frozen_cluster_to_the_slab_eV": 9.41, "distance_to_its_periodic_image_ang": 7.4, "atoms_from_its_middle_ang": ["Au 1.47 0.00 0.02", "Au 0.00 -2.47 -0.02", "Au -1.47 0.00 0.02", "Au 0.00 2.47 -0.01"], "nearest_slab_atoms_ang": ["Al 0.00 4.21 -1.80", "Al -2.94 -0.84 -1.81", "Al 2.94 -0.84 -1.81", "Al -1.49 -3.32 -1.84", "Al 1.49 -3.31 -1.85", "Al 1.55 1.71 -1.89", "Al -1.55 1.71 -1.89", "Al 0.00 -0.80 -1.99"]}, "heaped": {"shape": "three-dimensional", "raised_atoms": 1, "distances_between_neighbours_ang": [2.66, 2.72, 2.72, 2.86], "each_atom's_nearest_in_the_slab_ang": ["Al 3.64", "Al 2.51, Al 2.51, Al 2.51", "Al 2.49, Al 2.51, Al 2.57", "Al 2.49, Al 2.51, Al 2.57"], "heights_over_the_clean_slab's_highest_atom_but_H_ang": [3.41, 1.85, 1.86, 1.86], "largest_move_of_a_slab_atom_but_H_ang": 0.14, "atoms'_Hirshfeld_moments_muB": [0.0, 0.0, 0.0, 0.0], "moment_of_the_cell_muB": 0.0, "work_function_eV": 4.55, "binding_within_the_cluster_lifted_off_and_frozen_eV": 5.58, "binding_of_that_frozen_cluster_to_the_slab_eV": 9.09, "distance_to_its_periodic_image_ang": 7.3, "atoms_from_its_middle_ang": ["Au 0.00 -0.32 1.17", "Au 0.00 -2.47 -0.39", "Au -1.43 1.39 -0.39", "Au 1.43 1.39 -0.39"], "nearest_slab_atoms_ang": ["Al 2.95 0.64 -2.20", "Al -2.95 0.64 -2.20", "Al -1.51 -1.78 -2.27", "Al 1.51 -1.78 -2.28", "Al 1.44 3.17 -2.16", "Al -1.44 3.17 -2.16", "Al 0.00 -4.26 -2.16", "Al 0.00 0.58 -2.36"]}}, "lone_adatom": {"binding_against_the_free_atom_eV": {"r²SCAN+rVV10": 3.7, "RPBE": 2.88, "PBEsol": 3.77}, "in_r²SCAN+rVV10": {"each_atom's_nearest_in_the_slab_ang": ["Al 2.49, Al 2.49, Al 2.49"], "heights_over_the_clean_slab's_highest_atom_but_H_ang": [1.8], "largest_move_of_a_slab_atom_but_H_ang": 0.13, "atoms'_Hirshfeld_moments_muB": [0.0], "moment_of_the_cell_muB": 0.0, "work_function_eV": 4.21}}, "free_atom's_unpaired_electrons": {"r²SCAN+rVV10": 1.0, "RPBE": 1.0, "PBEsol": 1.0}, "bulk_metal_cohesive_energy_eV": {"r²SCAN+rVV10": 3.82, "RPBE": 2.46, "PBEsol": 3.73}, "clean_slab_in_r²SCAN+rVV10": {"work_function_eV": 4.14}, "other_runs": "Those of the lone adatom, the clean slab and the other references are in this pair's record of two atoms, and each smaller cluster's in its own.", "notes_on_the_results": {"doubts": ["With 4 Au a learned potential gave a lower structure that came too near its periodic image, such as an endless chain, so a larger cell may hold a lower and longer shape."]}, "run_times": ["search for a cluster's structures on the learned potential PET-MAD-S v1.6.0 (68 atoms): 331 s on 8 vCPUs (AMD EPYC).", "search for a cluster's structures on the learned potential PET-OMat-S v1.0.0 (68 atoms): 261 s on 8 vCPUs (AMD EPYC).", "r²SCAN+rVV10 points of a first look at a cluster (first steps chosen on PET-MAD-S v1.6.0, corrected to them), in the DFT code, 10 runs (68 atoms): 46 to 89 s each on 8 vCPUs (AMD EPYC, AMD EPYC 9755, Intel Xeon).", "r²SCAN+rVV10 points of a first look at a cluster (first steps chosen on PET-OMat-S v1.0.0, corrected to them), in the DFT code, 8 runs (68 atoms): 46 to 151 s each on 8 vCPUs (AMD EPYC, AMD EPYC 9755, Intel Xeon).", "r²SCAN+rVV10 points that relax a cluster, with the search for lower states (first steps chosen on PET-MAD-S v1.6.0, corrected to them), in the DFT code, 4 runs (68 atoms): 225 to 380 s each on 16 vCPUs (AMD EPYC, Intel Xeon).", "RPBE points that relax a cluster, with the search for lower states (first steps chosen on PET-MAD-S v1.6.0, corrected to them), in the DFT code, 2 runs (68 atoms): 138 to 188 s each on 16 vCPUs (AMD EPYC 9755, Intel Xeon).", "PBEsol points that relax a cluster, with the search for lower states (first steps chosen on PET-MAD-S v1.6.0, corrected to them), in the DFT code, 2 runs (68 atoms): 86 s each on 16 vCPUs (AMD EPYC).", "r²SCAN+rVV10 single points of a cluster lifted off its slab, with the search for lower states, in the DFT code, 2 runs (4 atoms): 63 to 77 s each on 8 vCPUs (AMD EPYC 9755)."]}